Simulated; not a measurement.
{"property": "how strain changes a point defect's energies", "host": "rutile SnO2", "formula": "SnO2", "defect": "Ga on a site of Sn", "symbol": "Ga_Sn", "method": "Plane-wave PAW DFT, in a supercell of 120 sites with one k-point away from Γ, Gaussian smearing of 0.01 eV and no symmetry, at 0 K and without vibrations, dispersion or spin–orbit coupling. Each charge starts from its own lowest site, structure and spin, which a search of many sites, rebonded shapes and random moves had found in r²SCAN and HSE06, without strain and with an older build. HSE06 relaxed the atoms to 0.005 eV/Å without strain, and to 0.01 at each strain of the series. DD-r²SCAN, r²SCAN and HSEsol each moved the atoms again, without strain. Each method has its own lattice and elastic constants, and its cutoff's middle is 510 eV in HSE06, 570 eV in DD-r²SCAN, 570 eV in r²SCAN and 570 eV in HSEsol. DD-r²SCAN is a dielectric-dependent global hybrid on r²SCAN, whose 24.3% of exact exchange is the inverse of r²SCAN's optical permittivity. G₀W₀ gives only the slope of the host's gap, on r²SCAN's orbitals and lattice and among 4×4×4 k-points, and warned that its gap or screening isn't converged. Each relaxed cell was searched for lower electronic states, with an open shell's net spin held. A strained one starts from the unstrained structure and magnetic order, so another form may come lower under strain. Dipoles come from the stress less the perfect supercell's, averaged over the defect's own symmetry. Charged formation energies have Kumagai and Oba's correction, with r²SCAN's static permittivity and its slope in the strain. Their dipoles take the band edge's own slope, in place of the program's estimated offset.", "known_error": "Against measurements, and as a share of their mean size, HSE06 missed the volumes of 12 dopants in Si, Ge, GaAs and diamond by 20% on average, the pressure shifts of 16 levels in Si, Ge, GaAs and InP by 19%, and the traceless dipoles of 6 defects in Si and diamond by 26%, with every clear sign right. Most of those levels' shifts are largely the band's own. No other host was checked, and so no oxide or nitride.", "definitions": "Strain and stress are positive in tension. The conventional cell's a lies along x and its b in the plane of x and y, and tensors are listed as xx, yy, zz, yz, xz and xy. The elastic dipole is minus the formation energy's slope in the strain, with the atoms' chemical potentials fixed. The relaxation volume is that energy's slope in the pressure, where 1 Å³ is 6.24 meV/GPa. It's the crystal's change of volume at a fixed number of sites. An atom's listed neighbours are only its nearest, and may leave out bonds that are over about a tenth longer. A charged defect's values depend on where its electrons go, and have the Fermi level tied to the valence band's top unless they name the conduction band. Where a strain splits either edge, dipoles and slopes take its mean, while the series takes the highest valence state and the lowest conduction one. Under biaxial strain the crystal is a film on the named plane with a free face, and under uniaxial stress a bar along the named direction with free sides, both by linear elasticity. The values hold only for the printed form and its copies under the host's symmetry. Any form on an unlike site or along an unlike bond wasn't strained, though it can lie close in energy and have slopes of the other sign.", "notes": ["All the methods share a supercell and k-point that needn't have the host's symmetry. Where an unpaired electron has nearly equal orbitals to choose from, that can pick one or turn the dipole.", "r²SCAN has no value for the charge +1, since its spin was shared out differently.", "r²SCAN has no value for the charge 0, since its spin was shared out differently."], "host_crystal": {"space_group": "P4_2/mnm", "a_b_c_Å": {"HSE06": [4.755, 4.755, 3.188], "DD-r²SCAN": [4.721, 4.721, 3.172], "r²SCAN": [4.76, 4.76, 3.201], "HSEsol": [4.718, 4.718, 3.172]}, "volume_per_atom_Å3": {"HSE06": 12.01, "DD-r²SCAN": 11.78, "r²SCAN": 12.08, "HSEsol": 11.77}, "bulk_modulus_GPa": {"HSE06": 206, "DD-r²SCAN": 227, "r²SCAN": 203, "HSEsol": 220}, "elastic_constants_in_HSE06_GPa": {"C11": 259, "C12": 173, "C13": 155, "C33": 454, "C44": 101, "C66": 206}, "band_gap_eV": {"HSE06": 2.94, "DD-r²SCAN": 4.32, "r²SCAN": 1.78, "HSEsol": 3.08}, "gap_under_pressure_meV_per_GPa": {"HSE06": 55.0, "DD-r²SCAN": 53.7, "r²SCAN": 53.5, "HSEsol": 53.4, "G₀W₀": 69.0}, "dipole_to_add_per_unit_charge_for_the_conduction_band_in_HSE06_eV": [10.5, 10.5, 15.2, 0.0, 0.0, 0.0]}, "states": [{"charge": 1, "net_spin_μB": 2, "structure_in_HSE06": {"point_group_within_0.04_Å": "mm2", "in_words": "One Ga has 4 O at 1.90 to 1.98 Å and 2 O at 2.19 Å, and lies 0.28 Å from a site of Sn, which in the perfect crystal has 6 neighbours at a mean 2.06 Å. The largest moments, in μB, are 0.85 on O and 0.85 on O.", "nearest_atoms_Å": ["Ga 0.00 0.00 0.00", "O 0.74 -0.74 -1.59", "O 0.74 -0.74 1.59", "O -1.59 -1.17 0.00", "O 1.15 1.61 0.00", "O -1.11 1.11 -1.53", "O -1.11 1.11 1.53"]}, "Bader_charges_and_volumes_in_HSE06": "Ga +2.06 e and 7.3 Å³; the perfect host's O -1.32 e and 13.1 Å³; the perfect host's Sn +2.64 e and 9.8 Å³", "elastic_dipole_eV": {"HSE06": [-1.8, -1.8, -3.5, 0.0, 0.0, -9.8], "DD-r²SCAN": [-2.0, -2.0, -3.8, 0.0, 0.0, -10.8], "HSEsol": [-2.5, -2.5, -4.3, 0.0, 0.0, -9.4]}, "relaxation_volume_Å3": {"HSE06": -1.6, "DD-r²SCAN": -1.7, "HSEsol": -2.0}, "relaxation_volume_with_the_Fermi_level_at_the_conduction_band_Å3": {"HSE06": 7.2, "DD-r²SCAN": 6.9, "HSEsol": 6.5}, "slopes_of_the_formation_energy": {"meV_per_%_of_biaxial_strain": {"(0 0 1)": {"HSE06": 12, "DD-r²SCAN": 14, "HSEsol": 20}}, "meV_per_%_of_strain_under_uniaxial_stress": {"[1 0 0]": {"HSE06": 2, "DD-r²SCAN": 3, "HSEsol": 4}}}}, {"charge": 0, "net_spin_μB": 1, "structure_in_HSE06": {"point_group_within_0.04_Å": "mm2", "in_words": "One Ga has 5 O at 1.90 to 2.00 Å and 1 O at 2.19 Å, and lies 0.20 Å from a site of Sn, which in the perfect crystal has 6 neighbours at a mean 2.06 Å. The largest moments, in μB, are 0.84 on O.", "nearest_atoms_Å": ["Ga 0.00 0.00 0.00", "O -1.35 -1.33 0.00", "O -0.76 1.04 -1.52", "O 1.05 -0.76 1.52", "O -0.75 1.04 1.52", "O 1.05 -0.76 -1.52", "O 1.55 1.55 0.00"]}, "Bader_charges_and_volumes_in_HSE06": "Ga +2.06 e and 7.2 Å³", "elastic_dipole_eV": {"HSE06": [-3.4, -3.4, -6.2, 0.0, 0.0, 6.1], "DD-r²SCAN": [-3.8, -3.8, -6.7, 0.0, 0.0, 6.4], "HSEsol": [-4.1, -4.1, -6.9, 0.0, 0.0, 5.6]}, "relaxation_volume_Å3": {"HSE06": -3.0, "DD-r²SCAN": -3.0, "HSEsol": -3.3}, "slopes_of_the_formation_energy": {"meV_per_%_of_biaxial_strain": {"(0 0 1)": {"HSE06": 26, "DD-r²SCAN": 29, "HSEsol": 33}}, "meV_per_%_of_strain_under_uniaxial_stress": {"[1 0 0]": {"HSE06": 6, "DD-r²SCAN": 6, "HSEsol": 6}}}}, {"charge": -1, "net_spin_μB": 0, "structure_in_HSE06": {"point_group_within_0.1_Å": "mmm", "in_words": "One Ga has 6 O at 2.01 to 2.02 Å, and lies on a site of Sn, which in the perfect crystal has 6 neighbours at a mean 2.06 Å.", "nearest_atoms_Å": ["Ga 0.00 0.00 0.00", "O -0.91 -0.91 -1.55", "O 0.91 0.91 -1.55", "O -1.43 1.43 0.00", "O 1.43 -1.43 0.00", "O -0.91 -0.91 1.55", "O 0.91 0.91 1.55"]}, "Bader_charges_and_volumes_in_HSE06": "Ga +2.07 e and 7.2 Å³", "elastic_dipole_eV": {"HSE06": [-4.4, -4.4, -7.8, 0.0, 0.0, -1.0], "DD-r²SCAN": [-4.9, -4.9, -8.6, 0.0, 0.0, -0.8], "r²SCAN": [-4.6, -4.6, -8.1, 0.0, 0.0, -0.8], "HSEsol": [-4.8, -4.8, -8.4, 0.0, 0.0, -0.9]}, "relaxation_volume_Å3": {"HSE06": -3.9, "DD-r²SCAN": -3.9, "r²SCAN": -4.1, "HSEsol": -4.0}, "relaxation_volume_with_the_Fermi_level_at_the_conduction_band_Å3": {"HSE06": -12.7, "DD-r²SCAN": -12.5, "r²SCAN": -12.7, "HSEsol": -12.5}, "slopes_of_the_formation_energy": {"meV_per_%_of_biaxial_strain": {"(0 0 1)": {"HSE06": 34, "DD-r²SCAN": 39, "r²SCAN": 36, "HSEsol": 38}}, "meV_per_%_of_strain_under_uniaxial_stress": {"[1 0 0]": {"HSE06": 7, "DD-r²SCAN": 8, "r²SCAN": 7, "HSEsol": 8}}}}], "levels": [{"transition": "(+1/0)", "above_the_valence_band_eV": {"HSE06": 0.37, "DD-r²SCAN": 1.0, "HSEsol": 0.27}, "growth_of_its_distance_from_the_valence_band_meV_per_GPa": {"HSE06": -9, "DD-r²SCAN": -9, "HSEsol": -8}, "growth_of_its_distance_from_the_conduction_band_meV_per_GPa": {"HSE06": 64, "DD-r²SCAN": 62, "HSEsol": 61}}, {"transition": "(0/-1)", "above_the_valence_band_eV": {"HSE06": 0.68, "DD-r²SCAN": 1.32, "HSEsol": 0.6}, "growth_of_its_distance_from_the_valence_band_meV_per_GPa": {"HSE06": -5, "DD-r²SCAN": -6, "HSEsol": -4}, "growth_of_its_distance_from_the_conduction_band_meV_per_GPa": {"HSE06": 60, "DD-r²SCAN": 59, "HSEsol": 58}}], "agreement_of_the_methods": "Each of the defect's volumes and slopes has 3 to 4 methods. Of the 12 that aren't close to zero, they agree on every sign, and their range is a median 9% of the largest size. They agree on the order of the charges' volumes.", "series_in_HSE06": {"hydrostatic_pressure": {"volume_change_%": [-1.5, 0.0, 1.5], "pressure_GPa": [3.22, 0.0, -2.96], "band_gap_eV": [3.117, 2.944, 2.778], "charge_+1": {"change_in_formation_energy_meV": [-35, 0, 27], "the_same_at_the_conduction_band_meV": [138, 0, -140], "mean_distance_from_Ga_to_its_4_nearest_O_Å": [1.928, 1.939, 1.949]}, "charge_0": {"change_in_formation_energy_meV": [-63, 0, 54], "mean_distance_from_Ga_to_its_5_nearest_O_Å": [1.966, 1.975, 1.983]}, "charge_-1": {"change_in_formation_energy_meV": [-78, 0, 70], "mean_distance_from_Ga_to_its_6_nearest_O_Å": [2.002, 2.014, 2.026]}, "(+1/0)_above_the_valence_band_eV": [0.338, 0.366, 0.394], "(0/-1)_above_the_valence_band_eV": [0.668, 0.683, 0.699]}, "biaxial_strain_on_(0 0 1)": {"strain_%": [-2.0, -1.0, 0.0, 1.0, 2.0], "stress_GPa": [-6.99, -3.38, 0.0, 3.14, 6.02], "volume_change_per_unit_strain": 1.32, "band_gap_eV": [3.184, 3.058, 2.944, 2.844, 2.76], "rise_of_the_valence_top_beyond_its_mean_slope_meV": [-8, -2, 0, -2, -9], "charge_+1": {"change_in_formation_energy_meV": [-48, -17, 0, 3, -9], "the_same_at_the_conduction_band_meV": [191, 97, 0, -97, -194], "mean_distance_from_Ga_to_its_4_nearest_O_Å": [1.916, 1.927, 1.939, 1.951, 1.964]}, "charge_0": {"change_in_formation_energy_meV": [-77, -32, 0, 20, 27], "mean_distance_from_Ga_to_its_5_nearest_O_Å": [1.97, 1.973, 1.975, 1.976, 1.977]}, "charge_-1": {"change_in_formation_energy_meV": [-87, -38, 0, 28, 46], "mean_distance_from_Ga_to_its_6_nearest_O_Å": [1.997, 2.006, 2.014, 2.023, 2.032]}, "(+1/0)_above_the_valence_band_eV": [0.338, 0.35, 0.366, 0.383, 0.402], "(0/-1)_above_the_valence_band_eV": [0.673, 0.677, 0.683, 0.691, 0.701]}, "uniaxial_stress_along_[1 0 0]": {"strain_%": [-1.0, 0.0, 1.0], "stress_GPa": [-1.34, 0.0, 1.36], "volume_change_per_unit_strain": 0.27, "band_gap_eV": [2.968, 2.944, 2.923], "charge_+1": {"change_in_formation_energy_meV": [-7, 0, -1], "the_same_at_the_conduction_band_meV": [17, 0, -22], "mean_distance_from_Ga_to_its_4_nearest_O_Å": [1.936, 1.939, 1.941]}, "charge_0": {"change_in_formation_energy_meV": [-6, 0, 4], "mean_distance_from_Ga_to_its_5_nearest_O_Å": [1.974, 1.975, 1.975]}, "charge_-1": {"change_in_formation_energy_meV": [-5, 0, 9], "mean_distance_from_Ga_to_its_6_nearest_O_Å": [2.012, 2.014, 2.016]}, "(+1/0)_above_the_valence_band_eV": [0.367, 0.366, 0.371], "(0/-1)_above_the_valence_band_eV": [0.684, 0.683, 0.688]}}, "run_times": ["HSE06 relaxation and search for lower states of the perfect supercell, in the DFT code (120 atoms): 27 s on one H200.", "HSE06 relaxation and search for lower states, in the DFT code, 3 runs (120 atoms): 28 to 40 s each on one H100.", "HSE06 relaxations and searches for lower states under strain of the perfect supercell, in the DFT code, 2 runs (120 atoms): 42 to 43 s each on one H200.", "HSE06 relaxations and searches for lower states under strain of the perfect supercell, in the DFT code (120 atoms): 67 s on one H100.", "HSE06 relaxations and searches for lower states under strain, in the DFT code, 3 runs (120 atoms): 165 to 222 s each on one H100.", "DD-r²SCAN relaxation and search for lower states of the perfect supercell, in the DFT code (120 atoms): 31 s on one H200.", "DD-r²SCAN relaxation and search for lower states, in the DFT code, 3 runs (120 atoms): 32 to 39 s each on one H100.", "r²SCAN relaxation and search for lower states of the perfect supercell, in the DFT code (120 atoms): 69 s on 8 vCPUs (AMD EPYC).", "r²SCAN relaxation and search for lower states, in the DFT code, 3 runs (120 atoms): 123 to 676 s each on 8 vCPUs (AMD EPYC, Intel Xeon).", "HSEsol relaxation and search for lower states of the perfect supercell, in the DFT code (120 atoms): 30 s on one H200.", "HSEsol relaxation and search for lower states, in the DFT code, 3 runs (120 atoms): 35 to 51 s each on one H100."]}